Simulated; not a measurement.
{"step": "MoO(NH3)(OH)* → MoO2(NH3)* + H*", "face": "β-Mo₂N(001)", "method": "r²SCAN+rVV10 single points in two plane-wave PAW programs, our DFT code and VASP 6.6.1 (at 600 eV, mostly on its GW or hard potentials, with real-space projectors and from a rough start in RPBE), on a saddle and the minima on its two sides, as rev-vdW-DF2 made them from a learned potential's path. They share the slab of 108 atoms, the k-mesh and the smearing. Both values are without spin, so that they can be compared. rev-vdW-DF2 found no moment at the saddle, though r²SCAN may have a lower, magnetic state. The minima needn't be the lowest states of the reactants and products, and a star marks what is adsorbed. This tests the programs, and says nothing of the functional's own error.", "bonded": {"before": "Mo to 4 Mo; O to 1 Mo (×2)", "top": "Mo to 4 Mo; O to 1 Mo (×2); H to 1 Mo", "after": "Mo to 4 Mo; O to 1 Mo (×2); H to 5 Mo"}, "top_above_the_minimum_before_it_eV": {"our DFT code": 0.858, "VASP": 0.852, "difference": "0.006 eV, 0.7% of their mean size"}, "top_above_the_minimum_after_it_eV": {"our DFT code": 1.42, "VASP": 1.42, "difference": "0.000 eV, 0.0% of their mean size"}, "run_times": ["r²SCAN+rVV10 single point on a slab in our DFT code, with a search for lower electronic states, 3 runs (116 atoms): 200 to 754 s each on 16 vCPUs (AMD EPYC, Intel Xeon)."]}